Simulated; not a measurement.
{"series": "Core-level shifts of the host's atoms around an interstitial guest next to a vacancy of O in quartz-type GeO₂", "what_changes": "the guest and the charge, and with them at times the shape or the kind of site", "about": "These values are gathered from the members' own records, and the series may have further members that aren't given here. A pair of members is compared in the methods that have both. The methods disagree on it if two put it in opposite orders, each by more than any stated margin, and it's otherwise too close to tell if one is within that margin. Signs are counted likewise. A percentage is null where the mean size is within the margin. Agreement between methods doesn't show that they're right.", "quantities": [{"quantity": "the Ge 2p shift of the defect's own Ge, or else of the one whose bonds it changes most, or if our count of bonds finds none, of the one within 5.5 Å that has the largest initial-state shift, against its own site in the perfect crystal (or, if it's on none, the mean of the sites), in eV", "methods_and_checks": ["Each is a ΔSCF shift in VASP, with a whole core hole, on r²SCAN's structure in a cell of 126 sites, and is positive for a higher binding energy. A small v is a vacancy. This method missed its lab check: r²SCAN's shifts of hosts' atoms were a mean 56% off those measured for the same bonds at surfaces, at interfaces and in films, mostly too large at charged defects and too small at neutral ones, and its shifts of guests were 89% off. That of Si–H in silicon had the wrong sign, and no metal's line was checked."], "members": [{"member": "v_O–H_i(+1)", "note": "The Ge is on or near a site of its own, 1.3 Å from the nearest part of the defect, and has 3 O at 1.74 to 1.95 Å and 1 Ge at 2.50 Å.", "r²SCAN": 0.84, "HSE06": 0.89, "PBEsol": 0.82}, {"member": "v_O–H_i(-1)", "note": "The Ge is on or near a site of its own, 1.5 Å from the nearest part of the defect, and has 3 O at 1.78 to 1.80 Å and 1 Ge at 2.51 Å.", "r²SCAN": -1.3, "HSE06": -1.31, "PBEsol": -1.24}], "agreement": {"margin": 0.1, "all methods": {"on_each_member's_sign": {"agree": 2, "disagree": 0}, "on_each_pair's_order": {"agree": 1, "disagree": 0}}, "HSE06 against r²SCAN": {"on_each_member's_sign": {"agree": 2, "disagree": 0}, "on_each_pair's_order": {"agree": 1, "disagree": 0}, "mean_difference": 0.02, "mean_absolute_difference_as_percent_of_the_mean_size": 2.8, "mean_absolute_difference_in_changes_between_members_as_percent_of_their_mean_size": 2.8}, "PBEsol against r²SCAN": {"on_each_member's_sign": {"agree": 2, "disagree": 0}, "on_each_pair's_order": {"agree": 1, "disagree": 0}, "mean_difference": 0.02, "mean_absolute_difference_as_percent_of_the_mean_size": 3.7, "mean_absolute_difference_in_changes_between_members_as_percent_of_their_mean_size": 3.7}}}, {"quantity": "the O 1s shift of any O that is bonded to H, or else of the defect's own O, or else of the one whose bonds it changes most, or if our count of bonds finds none, of the one within 5.5 Å that has the largest initial-state shift, against its own site in the perfect crystal (or, if it's on none, the mean of the sites), in eV", "methods_and_checks": ["Each is a ΔSCF shift in VASP, with a whole core hole, on r²SCAN's structure in a cell of 126 sites, and is positive for a higher binding energy. A small v is a vacancy. This method missed its lab check: r²SCAN's shifts of hosts' atoms were a mean 56% off those measured for the same bonds at surfaces, at interfaces and in films, mostly too large at charged defects and too small at neutral ones, and its shifts of guests were 89% off. That of Si–H in silicon had the wrong sign, and no metal's line was checked."], "members": [{"member": "v_O–H_i(+1)", "note": "The O is on or near a site of its own, 1.0 Å from the nearest part of the defect, and has 1 H at 1.01 Å and 2 Ge at 1.87 to 1.95 Å.", "r²SCAN": 2.55, "HSE06": 2.59, "PBEsol": 2.4}, {"member": "v_O–H_i(-1)", "note": "The O is part of the defect itself, on no site of O's own or sharing one, and has 1 H at 0.97 Å, 2 Ge at 2.01 to 2.02 Å and 2 O at 2.52 to 2.53 Å.", "r²SCAN": -0.81, "HSE06": -0.86, "PBEsol": -0.87}], "agreement": {"margin": 0.1, "all methods": {"on_each_member's_sign": {"agree": 2, "disagree": 0}, "on_each_pair's_order": {"agree": 1, "disagree": 0}}, "HSE06 against r²SCAN": {"on_each_member's_sign": {"agree": 2, "disagree": 0}, "on_each_pair's_order": {"agree": 1, "disagree": 0}, "mean_difference": -0.005, "mean_absolute_difference_as_percent_of_the_mean_size": 2.7, "mean_absolute_difference_in_changes_between_members_as_percent_of_their_mean_size": 2.7}, "PBEsol against r²SCAN": {"on_each_member's_sign": {"agree": 2, "disagree": 0}, "on_each_pair's_order": {"agree": 1, "disagree": 0}, "mean_difference": -0.105, "mean_absolute_difference_as_percent_of_the_mean_size": 6.2, "mean_absolute_difference_in_changes_between_members_as_percent_of_their_mean_size": 2.7}}}]}